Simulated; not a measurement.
{"material": "C2/c CaGa₄O₇(100) on Fm-3m NiO(100)", "family": "junctions of semiconductors and insulators", "design": {"substrate": "NiO", "film": "CaGa4O7", "fit": 1}, "method": "One abrupt interface between two stoichiometric slabs in vacuum, at 0 K, with the film strained to the substrate. Indices are on the axes of each space group's standard setting. Each crystal was relaxed beforehand in r²SCAN+rVV10 in VASP. The learned potential PET-MAD ranked its faces and endings, and with D3 chose the arrangement, and but for magnetic metals and some other magnets set the film's thinning and inner displacements and each slab's far face, which DFT holds as they are. r²SCAN+rVV10 in our DFT code (PAW, 480 eV, dipole correction) relaxed up to 6 Å on each side of the interface, and the same atoms of each slab alone, for up to three pairs of endings. The values are those of the pair with the highest work of separation less the cost of its two cuts, which is the potential's less what the bare slabs gain in DFT. Band edges are those of the unstrained bulk crystals in HSE06, plus any spin–orbit shift from r²SCAN in VASP, lined up by the atoms' potentials in each slab's middle, and followed to the interface along any field there.", "check_against_measurements": {"summary": "The valence offsets were compared with published measurements on 103 pairs, whatever face was measured, and the conduction offsets on 40, many of them derived from measured gaps. They were 0.91 and 0.93 eV off (root mean square). Half of the valence offsets were within 0.38 eV, but 19 missed by over 1 eV, and the worst by 3.9 eV. Sorted afterwards, those with a face that is said to be made neutral by a partly filled plane, or with a warning of a field, did no better than predicting no change, and those with a gap of over 6 eV were about 1.2 eV off. The work and the dipole are unchecked. About a fifth of the library was added after this comparison: most of its magnets, ordered alloys and semimetals, every crystal of over 24 atoms, and those with Pr, Nd or a noble gas.", "properties": {"valence offset": {"bar": "missed, with a mean error in a change of 0.92 eV, against a bar of 0.35 and 1.76 for predicting no change", "least_change_taken_as_resolved": "0.95 eV"}, "conduction offset": {"bar": "missed, with a mean error in a change of 0.70 eV, against a bar of 0.35 and 1.42 for predicting no change", "least_change_taken_as_resolved": "0.95 eV"}}}, "known_limit": "Our DFT code often warns that a k-mesh, which is shifted off Γ, lacks the crystal's symmetry. For 107 bulk crystals with that warning, the HSE06 gaps were within 0.1 eV of VASP's. Its effect on the slabs is untested.", "warnings": ["HSE06 can miss a magnet's gap by over 1 eV. It makes those of iron(III)'s and chromium(III)'s oxides too wide, and those of manganese(II)'s compounds too narrow.", "Nothing tests how far the two crystals would react in time, or whether this interface could be grown. Other faces, endings or oxygen contents can give very different values."], "caution": "Some of these results are doubtful; see the notes after them.", "substrate": {"formula": "NiO", "space_group": "Fm-3m", "lattice_lengths_A": [4.149, 4.149, 4.149], "face": "(100)", "cells_in_the_ending": 1, "outer_planes_before_relaxing": "Ni₂O₂, Ni₂O₂ at 2.1 Å", "on_the_relaxed_bare_face": "each element's outermost atom lies at a depth of 0.0 Å for O and 0.0 Å for Ni", "space_group_note": "The group is that without the spins. The cell was relaxed in a magnetic order of lower symmetry.", "hse06_gap_eV": 4.63, "r2scan_rvv10_gap_without_spin_orbit_coupling_eV": 2.4, "spin_orbit_coupling_included": false, "bare_ionisation_energy_eV": 6.06, "bare_electron_affinity_eV": 1.43}, "film": {"formula": "CaGa4O7", "space_group": "C2/c", "lattice_lengths_A": [13.099, 9.117, 5.619], "face": "(100)", "cells_in_the_ending": 1, "outer_planes_before_relaxing": "O₂, Ga₂ at 0.4 Å, Ga₂O₄ at 1.0 Å, Ca₂O₂ at 2.4 Å", "on_the_relaxed_bare_face": "each element's outermost atom lies at a depth of 0.0 Å for O, 0.7 Å for Ga and 2.3 Å for Ca", "note": "The lattice lengths are the unstrained crystal's, and the bare levels the strained film's.", "hse06_gap_eV": 4.48, "r2scan_rvv10_gap_without_spin_orbit_coupling_eV": 3.27, "spin_orbit_coupling_included": true, "bare_ionisation_energy_eV": 8.2, "bare_electron_affinity_eV": 3.72}, "fit": "1 cell of CaGa₄O₇(100) on 3 of NiO(100), with [001] along [01-1], in 51.6 Å² and 180 atoms; the film is strained by +4.3% and −3.4% in the plane and +0.0% along its normal", "values": {"valence_offset_eV": -0.75, "conduction_offset_eV": -0.89, "work_of_separation_J_per_m2": 1.93, "shortest_distance_across_A": 1.94, "interface_dipole_eV": 1.39, "alignment": "staggered (type II), with the lower conduction edge in CaGa₄O₇ and the higher valence edge in NiO"}, "standard_errors": {}, "definitions": {"valence_offset_eV": "The film's valence edge less the substrate's.", "conduction_offset_eV": "The film's conduction edge less the substrate's.", "work_of_separation_J_per_m2": "The energy to part the interface into two relaxed slabs, with the film still strained.", "shortest_distance_across_A": "The shortest distance between an atom of the substrate and one of the film.", "interface_dipole_eV": "How far joining raises the film's levels against the substrate's, from where a common vacuum level puts them."}, "search": ["the learned potential PET-MAD, with D3's dispersion, relaxed 30 placings of 3 pairs of endings, and has a work of separation of 1.87 J/m² for this one", "NiO ends, before relaxing and in one cell of its face, in Ni₂O₂, Ni₂O₂ at 2.1 Å", "CaGa₄O₇ ends, before relaxing and in one cell of its face, in O₂, Ga₂ at 0.4 Å, Ga₂O₄ at 1.0 Å, Ca₂O₂ at 2.4 Å", "the potential has no spin, and was given Mg in place of Ni"], "other_endings": ["in the same DFT with CaGa₄O₇ ending in CaO, Ga₂O₄ at 1.5 Å, Ga₂ at 2.0 Å, O₂ at 2.4 Å (the cut goes through a plane of Ca₂O₂, and leaves it partly filled, with CaO), which ranks 0.72 J/m² behind: valence offset −2.12 eV, conduction offset −2.26 eV, dipole −0.82 eV and work of separation 1.05 J/m², with a bare ionisation energy of 7.35 eV for CaGa₄O₇ and O–Ni nearest across (its joined cell's furthest atom, of O, moved 1.33 Å; less sure, for a rearranged joined cell)", "in the same DFT with CaGa₄O₇ ending in Ca₂O₂, Ga₂O₄ at 1.5 Å, Ga₂ at 2.0 Å, O₂ at 2.4 Å, which ranks 0.83 J/m² behind: valence offset −0.92 eV, conduction offset −1.06 eV, dipole +0.01 eV and work of separation 1.07 J/m², with a bare ionisation energy of 6.99 eV for CaGa₄O₇ and O–Ni nearest across (its joined cell's furthest atom, of Ca, moved 1.12 Å; less sure, for a field in a slab)"], "bonding": "shortest distance across 1.94 Å (Ga–O, the film's atom first); contacts within 1.17 times their covalent radii and 0.7 Å of both atoms' shortest: Ga–O 3.9 per nm² at 1.94 Å, O–Ni 3.9 per nm² at 2.01 Å", "magnetism": ["bulk NiO is antiferromagnetic, with 1.6 µB on Ni, which came lowest from 3 collinear starts in VASP's r²SCAN before it was relaxed, by 170 meV for each magnetic atom; longer and non-collinear orders weren't tried, and the real crystal's may differ", "in our DFT code's spheres, which differ from VASP's, its magnetic atoms nearest the interface have 1.5 to 1.6 µB on Ni, against 1.6 µB on Ni at the bare face; inside the slab they have 1.6 µB on Ni", "NiO's cells are counted as magnetic ones, and its slab's moments needn't cancel", "with spins started as in the bulk, the joined cell has 0.0 µB, and its parts 0.0"], "moments_of_the_structures_atoms_bohr_magnetons": [1.56, 0.06, -1.56, -0.06, 1.58, -0.03, -1.58, 0.03, 1.56, -0.0, -1.57, 0.0, 1.57, -0.0, -1.57, 0.0, 1.57, 0.0, -1.57, 0.0, 1.57, 0.0, -1.57, -0.0, 1.57, -0.01, -1.57, -0.01, 1.56, 0.03, -1.58, -0.03, 1.54, -0.03, -1.54, 0.06, 1.56, 0.06, -1.56, -0.06, 1.58, -0.03, -1.58, 0.03, 1.56, -0.0, -1.57, 0.0, 1.57, -0.0, -1.57, 0.0, 1.57, 0.0, -1.57, -0.0, 1.57, 0.0, -1.57, 0.0, 1.57, -0.0, -1.57, 0.0, 1.57, -0.02, -1.57, -0.01, 1.57, -0.06, -1.58, 0.06, 1.56, 0.06, -1.56, -0.06, 1.58, -0.03, -1.58, 0.03, 1.56, -0.0, -1.56, 0.0, 1.57, -0.0, -1.57, 0.0, 1.57, -0.0, -1.57, -0.0, 1.57, -0.0, -1.57, -0.0, 1.57, 0.01, -1.57, 0.01, 1.58, 0.01, -1.56, 0.02, 1.58, -0.06, -1.57, 0.03, 0.0, -0.0, 0.0, -0.0, 0.0, -0.0, 0.0, 0.0, -0.0, -0.0, 0.0, 0.0, -0.0, 0.0, -0.0, -0.0, -0.0, -0.0, 0.0, -0.0, 0.0, -0.0, -0.0, 0.0, -0.0, 0.0, 0.0, 0.0, -0.0, 0.0, -0.0, 0.0, -0.0, -0.0, 0.0, -0.0, 0.0, -0.0, -0.0, 0.0, -0.0, 0.0, -0.0, 0.0, -0.0, 0.0, -0.0, 0.0, -0.0, 0.0, 0.0, -0.0, 0.0, -0.0, 0.0, -0.0, 0.0, -0.0, -0.0, 0.0, -0.0, 0.0, -0.04, 0.04, 0.04, -0.04, -0.0, 0.0, -0.0, 0.0, 0.05, -0.05], "structure": {"cell_A": [[0.0, 5.862, 0.0], [-8.809, 0.0, 0.0], [0.0, 0.0, 50.4]], "symbols": "Ni O Ni O Ni O Ni O Ni O Ni O Ni O Ni O Ni O Ni O Ni O Ni O Ni O Ni O Ni O Ni O Ni O Ni O Ni O Ni O Ni O Ni O Ni O Ni O Ni O Ni O Ni O Ni O Ni O Ni O Ni O Ni O Ni O Ni O Ni O Ni O Ni O Ni O Ni O Ni O Ni O Ni O Ni O Ni O Ni O Ni O Ni O Ni O Ni O Ni O Ni O Ni O Ni O Ni O O O Ga Ga Ga Ga O O O O Ca Ca O O O O O O Ga Ga Ga Ga O O O O Ga Ga Ga Ga O O O O Ca Ca O O O O O O Ga Ga Ga Ga O O O O Ga Ga Ga Ga O O O O Ca Ca O O O O O O Ga Ga Ga Ga O O", "substrate_atoms": 108, "positions_from_the_learned_potential_A": [[-5.88, 5.84, 7.33], [-4.41, 1.44, 7.32], [-5.88, 2.91, 7.33], [-4.41, 4.37, 7.32], [-4.41, 1.44, 9.43], [-5.88, 2.91, 9.45], [-4.41, 4.37, 9.43], [-5.87, 5.84, 9.45], [-5.87, 2.91, 11.53], [-4.41, 4.37, 11.55], [-5.87, 5.84, 11.53], [-4.41, 1.44, 11.55], [-4.4, 4.37, 13.64], [-5.87, 5.84, 13.64], [-4.4, 1.44, 13.64], [-5.87, 2.91, 13.64], [-5.87, 5.84, 15.72], [-4.4, 1.45, 15.72], [-5.87, 2.91, 15.72], [-4.4, 4.38, 15.72], [-4.4, 1.45, 17.79], [-5.87, 2.92, 17.79], [-4.4, 4.38, 17.79], [-5.87, 5.85, 17.79], [-5.87, 2.92, 19.9], [-4.4, 4.38, 19.88], [-5.87, 5.85, 19.9], [-4.4, 1.45, 19.88], [-4.38, 4.38, 22.0], [-5.87, 5.85, 21.97], [-4.39, 1.45, 21.98], [-5.87, 2.92, 21.98], [-5.84, 5.86, 24.03], [-4.46, 1.46, 24.2], [-5.9, 2.92, 24.03], [-4.42, 4.38, 24.02], [-2.94, 5.84, 7.33], [-1.47, 1.44, 7.32], [-2.94, 2.91, 7.33], [-1.47, 4.37, 7.32], [-1.47, 1.44, 9.43], [-2.94, 2.91, 9.45], [-1.47, 4.37, 9.43], [-2.94, 5.84, 9.45], [-2.94, 2.91, 11.53], [-1.47, 4.37, 11.55], [-2.94, 5.84, 11.53], [-1.47, 1.44, 11.55], [-1.47, 4.37, 13.64], [-2.94, 5.84, 13.64], [-1.47, 1.44, 13.64], [-2.94, 2.91, 13.64], [-2.94, 5.84, 15.72], [-1.47, 1.45, 15.72], [-2.94, 2.91, 15.72], [-1.47, 4.38, 15.72], [-1.47, 1.45, 17.79], [-2.94, 2.92, 17.79], [-1.47, 4.38, 17.79], [-2.94, 5.85, 17.79], [-2.93, 2.92, 19.9], [-1.47, 4.38, 19.88], [-2.93, 5.85, 19.91], [-1.47, 1.45, 19.88], [-1.46, 4.38, 22.04], [-2.94, 5.86, 21.99], [-1.47, 1.45, 22.04], [-2.94, 2.9, 21.99], [-2.9, 5.79, 24.21], [-1.5, 1.45, 24.08], [-2.94, 2.96, 24.2], [-1.43, 4.38, 24.08], [-0.0, 5.84, 7.33], [-7.34, 1.44, 7.32], [-0.0, 2.91, 7.33], [-7.34, 4.37, 7.32], [-7.34, 1.44, 9.43], [-0.0, 2.91, 9.45], [-7.34, 4.37, 9.43], [-0.0, 5.84, 9.45], [-0.0, 2.91, 11.53], [-7.34, 4.37, 11.55], [-0.0, 5.84, 11.53], [-7.34, 1.44, 11.55], [-7.34, 4.37, 13.64], [-8.81, 5.84, 13.64], [-7.34, 1.44, 13.64], [-8.81, 2.91, 13.64], [-8.81, 5.84, 15.72], [-7.34, 1.45, 15.72], [-8.81, 2.91, 15.72], [-7.34, 4.38, 15.72], [-7.34, 1.45, 17.79], [-8.81, 2.92, 17.79], [-7.34, 4.38, 17.79], [-8.81, 5.85, 17.79], [-0.01, 2.92, 19.91], [-7.34, 4.38, 19.88], [-0.01, 5.85, 19.9], [-7.34, 1.45, 19.88], [-7.36, 4.38, 21.98], [-8.8, 5.84, 21.99], [-7.36, 1.45, 22.0], [-8.8, 2.93, 21.99], [-8.8, 0.03, 24.2], [-7.32, 1.44, 24.02], [-0.03, 2.86, 24.21], [-7.28, 4.39, 24.2], [-0.75, 1.96, 43.07], [-2.16, 4.89, 43.08], [-6.72, 0.56, 42.42], [-4.99, 3.49, 42.42], [-1.07, 0.3, 42.43], [-1.84, 3.24, 42.42], [-6.41, 2.33, 42.28], [-5.3, 5.26, 42.27], [-8.14, 5.43, 42.21], [-3.58, 2.5, 42.2], [-3.92, 0.66, 40.75], [-7.8, 3.59, 40.77], [-1.75, 0.46, 40.68], [-1.16, 3.4, 40.67], [-3.72, 4.65, 39.37], [-8.01, 1.72, 39.39], [-5.25, 2.01, 39.33], [-6.48, 4.94, 39.35], [-1.99, 4.11, 39.24], [-0.92, 1.18, 39.25], [-5.16, 3.76, 38.73], [-6.57, 0.83, 38.74], [-2.0, 2.4, 38.33], [-0.92, 5.34, 38.32], [-5.34, 3.7, 36.86], [-6.41, 0.76, 36.87], [-2.2, 2.28, 36.46], [-0.74, 5.22, 36.46], [-5.35, 2.03, 35.98], [-6.41, 4.97, 35.97], [-2.05, 4.03, 35.89], [-0.88, 1.11, 35.88], [-3.67, 1.39, 35.86], [-8.09, 4.33, 35.84], [-8.49, 2.47, 34.42], [-3.25, 5.39, 34.44], [-6.21, 2.45, 34.43], [-5.53, 5.42, 34.43], [-8.07, 0.61, 33.0], [-3.66, 3.54, 33.02], [-0.89, 3.84, 32.98], [-2.05, 0.89, 32.98], [-6.4, 5.83, 32.88], [-5.33, 2.89, 32.89], [-0.73, 5.58, 32.4], [-2.2, 2.64, 32.41], [-6.4, 4.16, 32.0], [-5.33, 1.24, 31.99], [-0.98, 5.36, 30.58], [-1.94, 2.43, 30.59], [-6.57, 4.13, 30.11], [-5.17, 1.21, 30.11], [-0.92, 3.7, 29.71], [-2.01, 0.77, 29.7], [-6.47, 0.01, 29.46], [-5.27, 2.95, 29.45], [-8.0, 3.28, 29.38], [-3.74, 0.35, 29.37], [-4.13, 4.43, 27.92], [-7.61, 1.5, 27.92], [-1.92, 4.2, 28.28], [-1.01, 1.27, 28.28], [-3.28, 2.65, 26.37], [-8.46, 5.58, 26.36], [-5.63, 5.86, 26.41], [-6.1, 2.93, 26.4], [-1.73, 1.62, 26.65], [-1.2, 4.55, 26.65], [-4.76, 1.59, 26.13], [-6.98, 4.53, 26.13], [-2.55, 5.83, 26.21], [-0.38, 2.9, 26.21]], "relaxed_positions_A": [[-5.88, 5.84, 7.33], [-4.41, 1.44, 7.32], [-5.88, 2.91, 7.33], [-4.41, 4.37, 7.32], [-4.41, 1.44, 9.43], [-5.88, 2.91, 9.45], [-4.41, 4.37, 9.43], [-5.87, 5.84, 9.45], [-5.87, 2.91, 11.53], [-4.41, 4.37, 11.55], [-5.87, 5.84, 11.53], [-4.41, 1.44, 11.55], [-4.4, 4.37, 13.64], [-5.87, 5.84, 13.64], [-4.4, 1.44, 13.64], [-5.87, 2.91, 13.64], [-5.87, 5.84, 15.72], [-4.4, 1.45, 15.72], [-5.87, 2.91, 15.72], [-4.4, 4.38, 15.72], [-4.4, 1.45, 17.79], [-5.87, 2.92, 17.79], [-4.4, 4.38, 17.79], [-5.87, 5.85, 17.79], [-5.87, 2.92, 19.87], [-4.4, 4.38, 19.87], [-5.87, 5.85, 19.87], [-4.4, 1.45, 19.88], [-4.39, 4.38, 21.96], [-5.87, 5.85, 21.95], [-4.39, 1.46, 21.95], [-5.87, 2.92, 21.95], [-5.83, 5.86, 23.98], [-4.45, 1.47, 24.14], [-5.92, 2.93, 23.98], [-4.43, 4.37, 23.98], [-2.94, 5.84, 7.33], [-1.47, 1.44, 7.32], [-2.94, 2.91, 7.33], [-1.47, 4.37, 7.32], [-1.47, 1.44, 9.43], [-2.94, 2.91, 9.45], [-1.47, 4.37, 9.43], [-2.94, 5.84, 9.45], [-2.94, 2.91, 11.53], [-1.47, 4.37, 11.55], [-2.94, 5.84, 11.53], [-1.47, 1.44, 11.55], [-1.47, 4.37, 13.64], [-2.94, 5.84, 13.64], [-1.47, 1.44, 13.64], [-2.94, 2.91, 13.64], [-2.94, 5.84, 15.72], [-1.47, 1.45, 15.72], [-2.94, 2.91, 15.72], [-1.47, 4.38, 15.72], [-1.47, 1.45, 17.79], [-2.94, 2.92, 17.79], [-1.47, 4.38, 17.79], [-2.94, 5.85, 17.79], [-2.93, 2.92, 19.89], [-1.47, 4.38, 19.89], [-2.93, 5.85, 19.89], [-1.47, 1.45, 19.89], [-1.46, 4.38, 22.01], [-2.95, 5.86, 21.99], [-1.47, 1.45, 22.01], [-2.93, 2.91, 22.0], [-2.9, 5.79, 24.14], [-1.5, 1.44, 24.06], [-2.96, 2.95, 24.13], [-1.43, 4.37, 24.06], [-0.0, 5.84, 7.33], [-7.34, 1.44, 7.32], [-0.0, 2.91, 7.33], [-7.34, 4.37, 7.32], [-7.34, 1.44, 9.43], [-0.0, 2.91, 9.45], [-7.34, 4.37, 9.43], [-0.0, 5.84, 9.45], [-0.0, 2.91, 11.53], [-7.34, 4.37, 11.55], [-0.0, 5.84, 11.53], [-7.34, 1.44, 11.55], [-7.34, 4.37, 13.64], [-8.81, 5.84, 13.64], [-7.34, 1.44, 13.64], [-8.81, 2.91, 13.64], [-8.81, 5.84, 15.72], [-7.34, 1.45, 15.72], [-8.81, 2.91, 15.72], [-7.34, 4.38, 15.72], [-7.34, 1.45, 17.79], [-8.81, 2.92, 17.79], [-7.34, 4.38, 17.79], [-8.81, 5.85, 17.79], [-0.0, 2.91, 19.89], [-7.34, 4.38, 19.88], [-0.01, 5.85, 19.89], [-7.34, 1.45, 19.87], [-7.35, 4.39, 21.95], [-8.81, 5.84, 22.0], [-7.35, 1.45, 21.96], [-8.79, 2.93, 21.99], [-8.79, 0.02, 24.13], [-7.31, 1.44, 23.98], [-0.04, 2.86, 24.14], [-7.29, 4.4, 24.14], [-0.74, 1.96, 43.0], [-2.16, 4.88, 43.02], [-6.72, 0.56, 42.36], [-4.99, 3.49, 42.36], [-1.07, 0.3, 42.37], [-1.84, 3.23, 42.36], [-6.41, 2.32, 42.21], [-5.3, 5.25, 42.2], [-8.14, 5.43, 42.15], [-3.57, 2.5, 42.14], [-3.92, 0.66, 40.69], [-7.8, 3.59, 40.7], [-1.75, 0.46, 40.62], [-1.16, 3.4, 40.61], [-3.71, 4.65, 39.3], [-8.01, 1.72, 39.32], [-5.25, 2.01, 39.27], [-6.48, 4.94, 39.28], [-1.99, 4.11, 39.18], [-0.92, 1.17, 39.19], [-5.16, 3.76, 38.67], [-6.57, 0.83, 38.68], [-2.0, 2.4, 38.27], [-0.92, 5.34, 38.26], [-5.34, 3.7, 36.8], [-6.41, 0.76, 36.81], [-2.2, 2.28, 36.4], [-0.73, 5.22, 36.39], [-5.34, 2.02, 35.92], [-6.41, 4.96, 35.91], [-2.05, 4.03, 35.83], [-0.87, 1.11, 35.82], [-3.67, 1.39, 35.8], [-8.09, 4.33, 35.77], [-8.49, 2.47, 34.36], [-3.25, 5.39, 34.37], [-6.21, 2.44, 34.36], [-5.53, 5.42, 34.37], [-8.07, 0.61, 32.93], [-3.65, 3.53, 32.96], [-0.89, 3.84, 32.91], [-2.05, 0.89, 32.92], [-6.39, 5.83, 32.82], [-5.33, 2.89, 32.83], [-0.73, 5.58, 32.33], [-2.19, 2.64, 32.34], [-6.4, 4.16, 31.94], [-5.33, 1.24, 31.92], [-0.99, 5.36, 30.52], [-1.94, 2.43, 30.53], [-6.57, 4.13, 30.05], [-5.17, 1.21, 30.04], [-0.93, 3.7, 29.62], [-2.0, 0.77, 29.62], [-6.48, 0.02, 29.42], [-5.26, 2.96, 29.42], [-8.01, 3.26, 29.35], [-3.73, 0.33, 29.34], [-4.1, 4.44, 27.84], [-7.64, 1.51, 27.84], [-1.88, 4.24, 28.19], [-1.05, 1.32, 28.19], [-3.29, 2.64, 26.31], [-8.45, 5.57, 26.31], [-5.62, 5.91, 26.42], [-6.12, 2.97, 26.41], [-1.74, 1.59, 26.52], [-1.19, 4.52, 26.52], [-4.81, 1.65, 26.03], [-6.93, 4.58, 26.03], [-2.55, 5.79, 26.12], [-0.38, 2.86, 26.11]], "largest_force_eV_per_A": 0.051}, "notes_on_the_results": {"warnings": ["The slab of CaGa₄O₇ carries a field, by which its levels are put 0.15 eV lower at the interface than in its middle. The values are less sure for that."]}, "run_times": ["structure search with the learned potential PET-MAD and D3 (180 atoms): 723 s on 16 vCPUs (AMD EPYC).", "r²SCAN+rVV10 potentials and edges of a bulk crystal in our DFT code, 2 runs (4 to 24 atoms): 7 to 10 s each on 16 vCPUs (AMD EPYC).", "HSE06 band edges of a bulk crystal in our DFT code (4 atoms): 9 s on 16 vCPUs (AMD EPYC).", "HSE06 band edges of a bulk crystal in our DFT code (24 atoms): 11 s on 60 vCPUs (AMD EPYC).", "r²SCAN+rVV10 relaxation of a slab in our DFT code, 7 runs (72 to 180 atoms): 68 to 1,976 s each on 16 vCPUs (AMD EPYC, Intel Xeon).", "r²SCAN+rVV10 single point of a slab in our DFT code, 3 runs (180 atoms): 345 to 388 s each on 60 vCPUs (Intel Xeon).", "r²SCAN+rVV10 single point of a slab in our DFT code, 4 runs (72 to 108 atoms): 42 to 233 s each on 16 vCPUs (AMD EPYC)."]}